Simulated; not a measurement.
{"material": "P-31m BaSb₂O₆(10-12) on Cmc2₁ Ge₂ON₂(110)", "family": "junctions of semiconductors and insulators", "design": {"substrate": "Ge2ON2", "film": "BaSb2O6", "fit": 1}, "method": "One abrupt interface between two stoichiometric slabs in vacuum, at 0 K, with the film strained to the substrate. Indices are on the axes of each space group's standard setting. Each crystal was relaxed beforehand in r²SCAN+rVV10 in VASP. The learned potential PET-MAD ranked its faces and endings, and with D3 chose the arrangement, and but for magnetic metals and some other magnets set the film's thinning and inner displacements and each slab's far face, which DFT holds as they are. r²SCAN+rVV10 in our DFT code (PAW, 480 eV, dipole correction) relaxed up to 6 Å on each side of the interface, and the same atoms of each slab alone, for up to three pairs of endings. The values are those of the pair with the highest work of separation less the cost of its two cuts, which is the potential's less what the bare slabs gain in DFT. Band edges are those of the unstrained bulk crystals in HSE06, plus any spin–orbit shift from r²SCAN in VASP, lined up by the atoms' potentials in each slab's middle, and followed to the interface along any field there.", "check_against_measurements": {"summary": "The valence offsets were compared with published measurements on 103 pairs, whatever face was measured, and the conduction offsets on 40, many of them derived from measured gaps. They were 0.91 and 0.93 eV off (root mean square). Half of the valence offsets were within 0.38 eV, but 19 missed by over 1 eV, and the worst by 3.9 eV. Sorted afterwards, those with a face that is said to be made neutral by a partly filled plane, or with a warning of a field, did no better than predicting no change, and those with a gap of over 6 eV were about 1.2 eV off. The work and the dipole are unchecked. About a fifth of the library was added after this comparison: most of its magnets, ordered alloys and semimetals, every crystal of over 24 atoms, and those with Pr, Nd or a noble gas.", "properties": {"valence offset": {"bar": "missed, with a mean error in a change of 0.92 eV, against a bar of 0.35 and 1.76 for predicting no change", "least_change_taken_as_resolved": "0.95 eV"}, "conduction offset": {"bar": "missed, with a mean error in a change of 0.70 eV, against a bar of 0.35 and 1.42 for predicting no change", "least_change_taken_as_resolved": "0.95 eV"}}}, "warnings": ["Nothing tests how far the two crystals would react in time, or whether this interface could be grown. Other faces, endings or oxygen contents can give very different values."], "caution": "Some of these results are doubtful; see the notes after them.", "substrate": {"formula": "Ge2ON2", "space_group": "Cmc2_1", "lattice_lengths_A": [9.301, 5.747, 5.109], "face": "(110)", "cells_in_the_ending": 1, "outer_planes_before_relaxing": "GeN, O at 0.4 Å, GeN at 1.4 Å, GeN at 1.9 Å", "on_the_relaxed_bare_face": "each element's outermost atom lies at a depth of 0.0 Å for N, 0.4 Å for Ge and 0.4 Å for O", "hse06_gap_eV": 4.46, "r2scan_rvv10_gap_without_spin_orbit_coupling_eV": 3.38, "spin_orbit_coupling_included": true, "bare_ionisation_energy_eV": 7.93, "bare_electron_affinity_eV": 3.47}, "film": {"formula": "BaSb2O6", "space_group": "P-31m", "lattice_lengths_A": [5.313, 5.313, 5.758], "face": "(10-12)", "cells_in_the_ending": 1, "outer_planes_before_relaxing": "SbO, O at 0.4 Å, BaO₂ at 1.0 Å, SbO at 1.6 Å", "on_the_relaxed_bare_face": "each element's outermost atom lies at a depth of 0.0 Å for O, 0.8 Å for Sb and 1.4 Å for Ba", "note": "The lattice lengths are the unstrained crystal's, and the bare levels the strained film's.", "hse06_gap_eV": 4.87, "r2scan_rvv10_gap_without_spin_orbit_coupling_eV": 3.77, "spin_orbit_coupling_included": true, "bare_ionisation_energy_eV": 8.65, "bare_electron_affinity_eV": 3.79}, "fit": "1 cell of BaSb₂O₆(10-12) on 2 of Ge₂ON₂(110), with [1-210] along [001], in 55.9 Å² and 152 atoms; the film is strained by +0.7% and −3.9% in the plane and +2.0% along its normal", "values": {"valence_offset_eV": -0.45, "conduction_offset_eV": -0.04, "work_of_separation_J_per_m2": 1.95, "shortest_distance_across_A": 1.77, "interface_dipole_eV": 0.28, "alignment": "between types I and II, as the two conduction edges are nearly level"}, "standard_errors": {}, "definitions": {"valence_offset_eV": "The film's valence edge less the substrate's.", "conduction_offset_eV": "The film's conduction edge less the substrate's.", "work_of_separation_J_per_m2": "The energy to part the interface into two relaxed slabs, with the film still strained.", "shortest_distance_across_A": "The shortest distance between an atom of the substrate and one of the film.", "interface_dipole_eV": "How far joining raises the film's levels against the substrate's, from where a common vacuum level puts them."}, "search": ["the learned potential PET-MAD, with D3's dispersion, relaxed 32 placings, and has a work of separation of 1.90 J/m² for this one", "Ge₂ON₂ ends, before relaxing and in one cell of its face, in GeN, O at 0.4 Å, GeN at 1.4 Å, GeN at 1.9 Å", "BaSb₂O₆ ends, before relaxing and in one cell of its face, in SbO, O at 0.4 Å, BaO₂ at 1.0 Å, SbO at 1.6 Å"], "other_endings": [], "bonding": "shortest distance across 1.77 Å (O–Ge, the film's atom first); contacts within 1.17 times their covalent radii and 0.7 Å of both atoms' shortest: O–Ge 3.6 per nm² at 1.77–1.79 Å, Sb–N 3.6 per nm² at 2.13–2.27 Å", "structure": {"cell_A": [[5.109, 0.0, 0.0], [0.0, 10.934, 0.0], [0.0, 0.0, 51.84]], "symbols": "N Ge O N Ge Ge N O Ge N N Ge O N Ge Ge N O Ge N N Ge O N Ge Ge N O Ge N N Ge O N Ge Ge N O Ge N N Ge O N Ge Ge N O Ge N N Ge O N Ge Ge N O Ge N N Ge O N Ge Ge N O Ge N N Ge O N Ge Ge N O Ge N O Sb O O Ba O O Sb O O Sb O O Ba O O Sb O O Sb O O Ba O O Sb O O Sb O O Ba O O Sb O O Sb O O Ba O O Sb O O Sb O O Ba O O Sb O O Sb O O Ba O O Sb O O Sb O O Ba O O Sb O", "substrate_atoms": 80, "positions_from_the_learned_potential_A": [[0.73, 2.43, 6.74], [2.36, 2.77, 7.17], [3.08, 4.34, 7.18], [3.35, 1.56, 8.01], [0.05, 1.74, 8.25], [2.57, 5.45, 8.49], [0.78, 0.11, 8.75], [0.38, 2.78, 9.66], [0.02, 4.46, 10.0], [3.33, 4.81, 10.02], [0.78, 4.81, 11.63], [2.57, 5.13, 11.65], [3.02, 1.32, 12.06], [3.33, 4.02, 12.9], [0.02, 4.19, 13.17], [2.57, 2.42, 13.36], [0.78, 2.59, 13.63], [0.46, 5.3, 14.47], [0.02, 1.48, 14.88], [3.33, 1.81, 14.91], [0.78, 1.79, 16.52], [2.57, 2.11, 16.54], [3.02, 3.77, 16.95], [3.33, 1.0, 17.79], [0.02, 1.17, 18.06], [2.57, 4.87, 18.25], [0.78, 5.04, 18.52], [0.46, 2.27, 19.36], [0.02, 3.93, 19.77], [3.34, 4.24, 19.78], [0.79, 4.22, 21.38], [2.57, 4.56, 21.4], [3.01, 0.78, 21.91], [3.36, 3.5, 22.66], [0.04, 3.61, 22.93], [2.6, 1.9, 23.23], [0.78, 2.03, 23.44], [0.72, 4.82, 24.06], [5.06, 0.98, 24.69], [3.28, 1.28, 24.79], [0.73, 7.9, 6.74], [2.36, 8.23, 7.17], [3.08, 9.81, 7.18], [3.35, 7.02, 8.01], [0.05, 7.2, 8.25], [2.57, 10.91, 8.49], [0.78, 5.57, 8.75], [0.38, 8.25, 9.66], [0.02, 9.93, 10.0], [3.33, 10.27, 10.02], [0.78, 10.28, 11.63], [2.57, 10.6, 11.65], [3.02, 6.79, 12.06], [3.33, 9.49, 12.9], [0.02, 9.66, 13.17], [2.57, 7.89, 13.36], [0.78, 8.06, 13.63], [0.46, 10.76, 14.47], [0.02, 6.95, 14.88], [3.33, 7.27, 14.91], [0.78, 7.26, 16.52], [2.57, 7.58, 16.54], [3.02, 9.23, 16.95], [3.33, 6.47, 17.79], [0.02, 6.64, 18.06], [2.57, 10.34, 18.25], [0.78, 10.5, 18.52], [0.46, 7.74, 19.36], [0.02, 9.4, 19.77], [3.33, 9.74, 19.81], [0.77, 9.77, 21.41], [2.57, 10.08, 21.45], [2.92, 6.27, 21.69], [3.32, 8.95, 22.71], [0.01, 9.16, 22.95], [2.56, 7.31, 23.05], [0.79, 7.58, 23.39], [0.36, 10.2, 24.35], [0.01, 6.38, 24.51], [3.33, 6.61, 24.59], [4.34, 9.09, 44.8], [4.84, 7.29, 44.26], [0.75, 5.99, 45.1], [1.48, 0.02, 43.99], [4.92, 3.74, 43.74], [3.55, 6.21, 43.43], [4.05, 1.01, 43.42], [5.0, 10.17, 43.18], [0.53, 8.25, 42.75], [1.87, 2.57, 42.43], [2.43, 0.61, 42.35], [3.39, 9.81, 42.08], [4.13, 3.95, 41.37], [2.54, 7.42, 41.31], [0.82, 10.77, 41.48], [1.55, 4.9, 40.81], [2.5, 3.15, 40.59], [3.07, 1.26, 40.54], [4.47, 6.4, 39.84], [5.06, 4.51, 39.7], [0.9, 2.78, 39.49], [1.56, 7.92, 38.9], [5.06, 0.34, 38.9], [3.46, 3.69, 38.9], [4.11, 8.84, 38.31], [5.07, 7.1, 38.08], [0.56, 5.2, 37.94], [1.91, 10.34, 37.36], [2.51, 8.45, 37.22], [3.46, 6.71, 37.0], [4.11, 0.92, 36.41], [2.51, 4.27, 36.41], [0.91, 7.62, 36.41], [1.56, 1.83, 35.82], [2.51, 0.09, 35.59], [3.11, 9.13, 35.45], [4.47, 3.34, 34.87], [5.06, 1.44, 34.73], [0.9, 10.63, 34.51], [1.56, 4.85, 33.92], [5.06, 8.2, 33.92], [3.46, 0.62, 33.92], [4.11, 5.76, 33.33], [5.07, 4.02, 33.1], [0.56, 2.12, 32.96], [1.91, 7.27, 32.38], [2.51, 5.37, 32.24], [3.46, 3.63, 32.02], [4.11, 8.77, 31.43], [2.51, 1.19, 31.43], [0.91, 4.54, 31.43], [1.57, 9.69, 30.93], [2.52, 7.95, 30.61], [3.15, 6.06, 30.48], [4.63, 0.38, 29.97], [5.1, 9.36, 29.81], [0.91, 7.62, 29.52], [1.67, 1.8, 28.58], [0.05, 5.14, 28.84], [3.45, 8.67, 28.99], [4.13, 2.7, 28.07], [5.11, 0.98, 28.13], [0.62, 10.0, 28.04], [1.47, 3.86, 26.93], [2.67, 2.24, 26.76], [3.5, 0.4, 27.17], [3.2, 6.25, 27.47], [2.52, 8.89, 26.63], [0.85, 1.22, 26.22], [0.85, 6.49, 26.06], [2.48, 5.29, 26.04], [3.59, 3.78, 25.59]], "relaxed_positions_A": [[0.73, 2.43, 6.74], [2.36, 2.77, 7.17], [3.08, 4.34, 7.18], [3.35, 1.56, 8.01], [0.05, 1.74, 8.25], [2.57, 5.45, 8.49], [0.78, 0.11, 8.75], [0.38, 2.78, 9.66], [0.02, 4.46, 10.0], [3.33, 4.81, 10.02], [0.78, 4.81, 11.63], [2.57, 5.13, 11.65], [3.02, 1.32, 12.06], [3.33, 4.02, 12.9], [0.02, 4.19, 13.17], [2.57, 2.42, 13.36], [0.78, 2.59, 13.63], [0.46, 5.3, 14.47], [0.02, 1.48, 14.88], [3.33, 1.81, 14.91], [0.78, 1.79, 16.52], [2.57, 2.11, 16.54], [3.02, 3.77, 16.95], [3.33, 1.0, 17.79], [0.02, 1.17, 18.06], [2.57, 4.87, 18.25], [0.78, 5.04, 18.52], [0.46, 2.27, 19.36], [0.02, 3.93, 19.77], [3.34, 4.24, 19.78], [0.79, 4.2, 21.38], [2.57, 4.55, 21.41], [3.02, 0.76, 21.93], [3.35, 3.48, 22.67], [0.04, 3.6, 22.94], [2.6, 1.89, 23.24], [0.78, 2.03, 23.45], [0.74, 4.82, 24.04], [5.06, 0.97, 24.7], [3.28, 1.28, 24.81], [0.73, 7.9, 6.74], [2.36, 8.23, 7.17], [3.08, 9.81, 7.18], [3.35, 7.02, 8.01], [0.05, 7.2, 8.25], [2.57, 10.91, 8.49], [0.78, 5.57, 8.75], [0.38, 8.25, 9.66], [0.02, 9.93, 10.0], [3.33, 10.27, 10.02], [0.78, 10.28, 11.63], [2.57, 10.6, 11.65], [3.02, 6.79, 12.06], [3.33, 9.49, 12.9], [0.02, 9.66, 13.17], [2.57, 7.89, 13.36], [0.78, 8.06, 13.63], [0.46, 10.76, 14.47], [0.02, 6.95, 14.88], [3.33, 7.27, 14.91], [0.78, 7.26, 16.52], [2.57, 7.58, 16.54], [3.02, 9.23, 16.95], [3.33, 6.47, 17.79], [0.02, 6.64, 18.06], [2.57, 10.34, 18.25], [0.78, 10.5, 18.52], [0.46, 7.74, 19.36], [0.02, 9.4, 19.77], [3.33, 9.75, 19.82], [0.77, 9.76, 21.41], [2.57, 10.07, 21.46], [2.92, 6.26, 21.7], [3.32, 8.93, 22.71], [0.01, 9.15, 22.96], [2.56, 7.29, 23.07], [0.79, 7.57, 23.41], [0.36, 10.2, 24.36], [0.01, 6.36, 24.53], [3.33, 6.59, 24.6], [4.36, 9.1, 44.8], [4.85, 7.3, 44.26], [0.76, 6.0, 45.1], [1.49, 0.03, 43.99], [4.93, 3.74, 43.74], [3.56, 6.22, 43.43], [4.07, 1.01, 43.41], [5.01, 10.17, 43.18], [0.54, 8.26, 42.75], [1.89, 2.57, 42.42], [2.44, 0.62, 42.35], [3.41, 9.82, 42.08], [4.14, 3.96, 41.37], [2.55, 7.43, 41.31], [0.84, 10.78, 41.48], [1.56, 4.91, 40.81], [2.51, 3.16, 40.59], [3.08, 1.27, 40.53], [4.48, 6.41, 39.84], [5.08, 4.52, 39.7], [0.92, 2.78, 39.49], [1.57, 7.93, 38.9], [5.08, 0.35, 38.9], [3.48, 3.7, 38.89], [4.13, 8.84, 38.3], [5.08, 7.1, 38.08], [0.57, 5.21, 37.94], [1.93, 10.35, 37.36], [2.52, 8.45, 37.22], [3.47, 6.71, 37.0], [4.13, 0.92, 36.4], [2.52, 4.28, 36.41], [0.92, 7.63, 36.4], [1.57, 1.84, 35.81], [2.53, 0.1, 35.59], [3.12, 9.13, 35.45], [4.48, 3.35, 34.87], [5.08, 1.45, 34.73], [0.92, 10.64, 34.51], [1.57, 4.85, 33.91], [5.08, 8.2, 33.92], [3.48, 0.62, 33.91], [4.13, 5.77, 33.32], [5.08, 4.03, 33.1], [0.57, 2.13, 32.96], [1.93, 7.28, 32.38], [2.52, 5.38, 32.24], [3.47, 3.64, 32.02], [4.13, 8.78, 31.42], [2.52, 1.2, 31.42], [0.92, 4.55, 31.42], [1.59, 9.69, 30.92], [2.54, 7.95, 30.61], [3.16, 6.07, 30.49], [4.64, 0.38, 29.97], [5.11, 9.36, 29.81], [0.93, 7.62, 29.52], [1.68, 1.8, 28.59], [0.05, 5.14, 28.85], [3.47, 8.65, 29.0], [4.13, 2.69, 28.08], [5.11, 0.98, 28.14], [0.62, 10.0, 28.04], [1.47, 3.84, 26.91], [2.68, 2.22, 26.78], [3.5, 0.39, 27.17], [3.19, 6.23, 27.49], [2.53, 8.88, 26.65], [0.85, 1.21, 26.23], [0.85, 6.46, 26.07], [2.49, 5.28, 26.06], [3.62, 3.78, 25.62]], "largest_force_eV_per_A": 0.051}, "notes_on_the_results": {"warnings": ["The joined cell has rearranged, moving an atom of O in BaSb₂O₆ by 1.5 Å, and another search could end elsewhere."]}, "run_times": ["structure search with the learned potential PET-MAD and D3 (152 atoms): 415 s on 16 vCPUs (AMD EPYC).", "r²SCAN+rVV10 potentials and edges of a bulk crystal in our DFT code, 2 runs (9 to 10 atoms): 5 s each on 16 vCPUs (AMD EPYC).", "HSE06 band edges of a bulk crystal in our DFT code, 2 runs (9 to 10 atoms): 8 to 33 s each on 16 vCPUs (AMD EPYC).", "r²SCAN+rVV10 relaxation of a slab in our DFT code, 3 runs (72 to 152 atoms): 78 to 435 s each on 16 vCPUs (Intel Xeon).", "r²SCAN+rVV10 single point of a slab in our DFT code, 3 runs (72 to 152 atoms): 31 to 127 s each on 16 vCPUs (Intel Xeon)."]}